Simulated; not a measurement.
{"material": "I4/mmm Sr₂ZnN₂(001) on I4/m Ba₂CaWO₆(110)", "family": "junctions of semiconductors and insulators", "design": {"substrate": "Ba2CaWO6", "film": "Sr2ZnN2", "fit": 1}, "method": "One abrupt interface between two stoichiometric slabs in vacuum, at 0 K, with the film strained to the substrate. Indices are on the axes of each space group's standard setting. Each crystal was relaxed beforehand in r²SCAN+rVV10 in VASP. The learned potential PET-MAD ranked its faces and endings, and with D3 chose the arrangement, and but for magnetic metals and some other magnets set the film's thinning and inner displacements and each slab's far face, which DFT holds as they are. r²SCAN+rVV10 in our DFT code (PAW, 480 eV, dipole correction) relaxed up to 6 Å on each side of the interface, and the same atoms of each slab alone, for up to three pairs of endings. The values are those of the pair with the highest work of separation less the cost of its two cuts, which is the potential's less what the bare slabs gain in DFT. Band edges are those of the unstrained bulk crystals in HSE06, plus any spin–orbit shift from r²SCAN in VASP, lined up by the atoms' potentials in each slab's middle, and followed to the interface along any field there.", "check_against_measurements": {"summary": "The valence offsets were compared with published measurements on 103 pairs, whatever face was measured, and the conduction offsets on 40, many of them derived from measured gaps. They were 0.91 and 0.93 eV off (root mean square). Half of the valence offsets were within 0.38 eV, but 19 missed by over 1 eV, and the worst by 3.9 eV. Sorted afterwards, those with a face that is said to be made neutral by a partly filled plane, or with a warning of a field, did no better than predicting no change, and those with a gap of over 6 eV were about 1.2 eV off. The work and the dipole are unchecked. About a fifth of the library was added after this comparison: most of its magnets, ordered alloys and semimetals, every crystal of over 24 atoms, and those with Pr, Nd or a noble gas.", "properties": {"valence offset": {"bar": "missed, with a mean error in a change of 0.92 eV, against a bar of 0.35 and 1.76 for predicting no change", "least_change_taken_as_resolved": "0.95 eV"}, "conduction offset": {"bar": "missed, with a mean error in a change of 0.70 eV, against a bar of 0.35 and 1.42 for predicting no change", "least_change_taken_as_resolved": "0.95 eV"}}}, "known_limit": "Our DFT code often warns that a k-mesh, which is shifted off Γ, lacks the crystal's symmetry. For 107 bulk crystals with that warning, the HSE06 gaps were within 0.1 eV of VASP's. Its effect on the slabs is untested.", "warnings": ["Nothing tests how far the two crystals would react in time, or whether this interface could be grown. Other faces, endings or oxygen contents can give very different values."], "caution": "Some of these results are doubtful; see the notes after them.", "substrate": {"formula": "Ba2CaWO6", "space_group": "I4/m", "lattice_lengths_A": [5.925, 5.925, 8.382], "face": "(110)", "cells_in_the_ending": 1, "outer_planes_before_relaxing": "CaWO₄, Ba₂O at 2.1 Å, O at 2.3 Å", "on_the_relaxed_bare_face": "each element's outermost atom lies at a depth of 0.0 Å for Ca, 0.1 Å for O, 0.4 Å for W and 2.2 Å for Ba", "hse06_gap_eV": 4.25, "r2scan_rvv10_gap_without_spin_orbit_coupling_eV": 3.27, "spin_orbit_coupling_included": true, "bare_ionisation_energy_eV": 6.34, "bare_electron_affinity_eV": 2.1}, "film": {"formula": "Sr2ZnN2", "space_group": "I4/mmm", "lattice_lengths_A": [3.841, 3.841, 12.784], "face": "(001)", "cells_in_the_ending": 1, "outer_planes_before_relaxing": "SrN, Zn at 2.0 Å", "on_the_relaxed_bare_face": "each element's outermost atom lies at a depth of 0.0 Å for Sr, 0.3 Å for N and 2.1 Å for Zn", "note": "The lattice lengths are the unstrained crystal's, and the bare levels the strained film's.", "hse06_gap_eV": 1.62, "r2scan_rvv10_gap_without_spin_orbit_coupling_eV": 1.08, "spin_orbit_coupling_included": true, "bare_ionisation_energy_eV": 1.93, "bare_electron_affinity_eV": 0.31}, "fit": "5 cells of Sr₂ZnN₂(001) on 2 of Ba₂CaWO₆(110), with [120] along [1-10], in 70.2 Å² and 200 atoms; the film is strained by −2.4% and −2.5% in the plane and +1.3% along its normal", "values": {"valence_offset_eV": 2.7, "conduction_offset_eV": 0.07, "work_of_separation_J_per_m2": 1.14, "shortest_distance_across_A": 1.9, "interface_dipole_eV": -1.71, "alignment": "between types I and II, as the two conduction edges are nearly level"}, "standard_errors": {}, "definitions": {"valence_offset_eV": "The film's valence edge less the substrate's.", "conduction_offset_eV": "The film's conduction edge less the substrate's.", "work_of_separation_J_per_m2": "The energy to part the interface into two relaxed slabs, with the film still strained.", "shortest_distance_across_A": "The shortest distance between an atom of the substrate and one of the film.", "interface_dipole_eV": "How far joining raises the film's levels against the substrate's, from where a common vacuum level puts them."}, "search": ["the learned potential PET-MAD, with D3's dispersion, relaxed 32 placings of 2 pairs of endings, and has a work of separation of 1.09 J/m² for this one", "Ba₂CaWO₆ ends, before relaxing and in one cell of its face, in CaWO₄, Ba₂O at 2.1 Å, O at 2.3 Å", "Sr₂ZnN₂ ends, before relaxing and in one cell of its face, in SrN, Zn at 2.0 Å"], "other_endings": ["in the same DFT with Ba₂CaWO₆ ending in Ba₂O, O at 0.3 Å, CaWO₄ at 2.3 Å, which ranks 0.47 J/m² behind: valence offset +3.03 eV, conduction offset +0.40 eV, dipole −0.33 eV and work of separation 0.68 J/m², with a bare ionisation energy of 5.28 eV for Ba₂CaWO₆ and Sr–O nearest across (its joined cell's furthest atom, of Sr, moved 0.61 Å; less sure, for states deep in a bare slab's gap)"], "bonding": "shortest distance across 1.90 Å (N–W, the film's atom first); contacts within 1.17 times their covalent radii and 0.7 Å of both atoms' shortest: N–W 1.4 per nm² at 1.90 Å, Sr–O 11.4 per nm² at 2.48–2.95 Å, Sr–Ca 4.3 per nm² at 2.98–3.15 Å, Sr–W 1.4 per nm² at 3.17 Å", "structure": {"cell_A": [[5.924, 5.926, 0.0], [-5.928, 5.926, 0.0], [0.0, 0.0, 60.48]], "symbols": "O Ba Ba O O Ca W O O O O Ba Ba O O Ca W O O O O Ba Ba O O Ca W O O O O Ba Ba O O Ca W O O O O Ba Ba O O Ca W O O O O Ba Ba O O Ca W O O O O Ba Ba O O Ca W O O O O Ba Ba O O Ca W O O O O Ba Ba O O Ca W O O O O Ba Ba O O Ca W O O O Sr N Zn N Sr Sr N Zn N Sr Sr N Zn N Sr Sr N Zn N Sr Sr N Zn N Sr Sr N Zn N Sr Sr N Zn N Sr Sr N Zn N Sr Sr N Zn N Sr Sr N Zn N Sr Sr N Zn N Sr Sr N Zn N Sr Sr N Zn N Sr Sr N Zn N Sr Sr N Zn N Sr Sr N Zn N Sr Sr N Zn N Sr Sr N Zn N Sr Sr N Zn N Sr Sr N Zn N Sr", "substrate_atoms": 100, "positions_from_the_learned_potential_A": [[-0.32, 11.53, 7.67], [3.12, 5.89, 8.01], [-0.03, 3.13, 8.01], [-2.87, 8.98, 8.03], [1.6, 1.62, 9.83], [0.02, 5.94, 9.9], [-2.97, 8.89, 9.94], [-1.61, 7.52, 9.95], [1.61, 4.33, 9.95], [-1.6, 10.23, 10.09], [-3.05, 8.8, 11.87], [0.0, 2.97, 12.07], [2.96, 5.93, 12.07], [-5.88, 5.97, 12.22], [-1.36, 10.49, 14.08], [-2.97, 8.89, 14.14], [-0.0, 5.93, 14.14], [1.36, 4.57, 14.14], [-1.36, 7.28, 14.14], [-4.57, 7.28, 14.19], [-0.04, 11.81, 16.06], [2.96, 5.93, 16.23], [-0.0, 2.96, 16.23], [-2.93, 8.93, 16.41], [-4.32, 7.53, 18.27], [-0.0, 5.93, 18.33], [-2.97, 8.89, 18.33], [-1.61, 7.53, 18.33], [1.6, 4.32, 18.33], [-1.61, 10.25, 18.38], [-3.0, 8.85, 20.25], [-0.0, 2.96, 20.42], [2.96, 5.93, 20.42], [-5.89, 5.96, 20.59], [4.54, 4.57, 22.49], [-2.97, 8.87, 22.51], [-0.04, 5.88, 22.5], [1.35, 4.53, 22.54], [-1.37, 7.26, 22.56], [1.33, 1.36, 22.6], [5.78, 5.99, 24.48], [2.95, 5.74, 24.57], [0.23, 2.95, 24.67], [-2.97, 8.82, 24.86], [1.55, 1.61, 26.86], [5.69, 6.02, 26.72], [-2.87, 8.77, 27.01], [-1.59, 7.37, 26.7], [1.78, 4.34, 26.85], [-1.5, 10.09, 26.75], [-0.32, 5.6, 7.67], [-2.8, 5.89, 8.01], [-0.03, 9.06, 8.01], [-2.87, 3.05, 8.03], [1.6, 7.55, 9.83], [-5.91, 5.94, 9.9], [2.96, 8.89, 9.94], [4.31, 7.52, 9.95], [-4.31, 4.33, 9.95], [-1.6, 4.31, 10.09], [2.87, 8.8, 11.87], [0.0, 8.89, 12.07], [-2.96, 5.93, 12.07], [0.05, 5.97, 12.22], [-1.36, 4.57, 14.08], [2.96, 8.89, 14.14], [-5.93, 5.93, 14.14], [1.35, 10.49, 14.14], [4.56, 7.28, 14.14], [1.36, 7.28, 14.19], [-0.04, 5.89, 16.06], [-2.96, 5.93, 16.23], [-0.0, 8.89, 16.23], [-2.93, 3.0, 16.41], [1.6, 7.53, 18.27], [-5.93, 5.93, 18.33], [-2.96, 2.96, 18.33], [-1.61, 1.6, 18.33], [-4.32, 4.32, 18.33], [-1.61, 4.32, 18.38], [2.92, 8.85, 20.25], [-0.0, 8.89, 20.42], [-2.96, 5.93, 20.42], [0.04, 5.96, 20.59], [-1.38, 4.56, 22.31], [2.92, 8.88, 22.43], [5.89, 5.94, 22.51], [1.29, 10.49, 22.58], [4.52, 7.27, 22.46], [1.33, 7.24, 22.64], [-0.13, 5.71, 24.45], [-3.0, 6.12, 24.66], [-0.21, 8.92, 24.59], [-2.56, 3.33, 24.57], [1.64, 7.62, 26.12], [0.17, 5.97, 26.61], [-3.01, 3.1, 26.27], [4.11, 7.7, 26.86], [1.45, 10.17, 26.56], [-1.86, 4.38, 27.02], [4.57, 6.2, 52.81], [-2.54, 2.64, 52.48], [-2.54, 2.64, 50.66], [-2.54, 2.64, 48.83], [4.56, 6.2, 48.64], [-2.54, 2.64, 46.26], [4.57, 6.2, 46.04], [4.57, 6.19, 44.21], [4.57, 6.19, 42.39], [-2.54, 2.64, 42.17], [4.57, 6.2, 39.79], [-2.54, 2.64, 39.57], [-2.54, 2.64, 37.74], [-2.54, 2.64, 35.91], [4.57, 6.2, 35.69], [-2.54, 2.63, 33.34], [4.59, 6.19, 33.14], [-3.77, 4.98, 31.44], [-3.78, 4.97, 29.67], [-2.32, 2.58, 29.32], [-3.72, 5.02, 52.81], [1.02, 1.46, 52.48], [1.02, 1.46, 50.66], [1.01, 1.45, 48.83], [-3.73, 5.01, 48.64], [1.02, 1.46, 46.26], [-3.73, 5.01, 46.04], [-3.73, 5.01, 44.21], [-3.73, 5.01, 42.39], [1.02, 1.45, 42.17], [-3.73, 5.01, 39.79], [1.02, 1.46, 39.57], [1.02, 1.45, 37.74], [1.02, 1.45, 35.91], [-3.73, 5.01, 35.69], [1.01, 1.46, 33.3], [-3.74, 5.01, 33.25], [-0.14, 3.86, 31.46], [-0.12, 3.8, 29.69], [0.96, 1.48, 29.29], [-2.54, 8.57, 52.81], [2.2, 5.01, 52.48], [2.2, 5.01, 50.66], [2.2, 5.01, 48.83], [-2.55, 8.57, 48.64], [2.2, 5.01, 46.26], [-2.54, 8.57, 46.04], [-2.54, 8.56, 44.21], [-2.54, 8.57, 42.39], [2.2, 5.01, 42.17], [-2.54, 8.57, 39.79], [2.2, 5.01, 39.57], [2.2, 5.01, 37.74], [2.2, 5.01, 35.91], [-2.54, 8.57, 35.69], [2.21, 5.03, 33.27], [-2.56, 8.57, 32.65], [0.9, 7.34, 31.25], [0.79, 7.28, 29.45], [2.19, 5.19, 29.12], [1.02, 7.39, 52.81], [-0.17, 9.75, 52.48], [-0.17, 9.75, 50.66], [-0.17, 9.75, 48.83], [1.01, 7.38, 48.64], [-0.17, 9.75, 46.26], [1.01, 7.38, 46.04], [1.01, 7.38, 44.21], [1.01, 7.38, 42.39], [-0.17, 9.75, 42.17], [1.01, 7.38, 39.79], [-0.17, 9.75, 39.57], [-0.17, 9.75, 37.74], [-0.17, 9.75, 35.91], [1.01, 7.38, 35.69], [-0.17, 9.73, 33.26], [1.01, 7.38, 33.08], [4.65, 6.09, 31.31], [4.66, 6.09, 29.51], [0.06, 9.59, 28.77], [-0.17, 3.83, 52.81], [-1.36, 6.2, 52.48], [-1.36, 6.2, 50.66], [-1.36, 6.19, 48.83], [-0.18, 3.83, 48.64], [-1.36, 6.2, 46.26], [-0.17, 3.83, 46.04], [-0.17, 3.82, 44.21], [-0.17, 3.82, 42.39], [-1.36, 6.2, 42.17], [-0.17, 3.83, 39.79], [-1.36, 6.2, 39.57], [-1.36, 6.19, 37.74], [-1.36, 6.19, 35.91], [-0.17, 3.82, 35.69], [-1.37, 6.2, 33.27], [-0.16, 3.85, 33.26], [-2.52, 8.65, 30.85], [-2.7, 8.67, 28.92], [-1.62, 5.97, 28.99]], "relaxed_positions_A": [[-0.32, 11.53, 7.67], [3.12, 5.89, 8.01], [-0.03, 3.13, 8.01], [-2.87, 8.98, 8.03], [1.6, 1.62, 9.83], [0.02, 5.94, 9.9], [-2.97, 8.89, 9.94], [-1.61, 7.52, 9.95], [1.61, 4.33, 9.95], [-1.6, 10.23, 10.09], [-3.05, 8.8, 11.87], [0.0, 2.97, 12.07], [2.96, 5.93, 12.07], [-5.88, 5.97, 12.22], [-1.36, 10.49, 14.08], [-2.97, 8.89, 14.14], [-0.0, 5.93, 14.14], [1.36, 4.57, 14.14], [-1.36, 7.28, 14.14], [-4.57, 7.28, 14.19], [-0.04, 11.81, 16.06], [2.96, 5.93, 16.23], [-0.0, 2.96, 16.23], [-2.93, 8.93, 16.41], [-4.32, 7.53, 18.27], [-0.0, 5.93, 18.33], [-2.97, 8.89, 18.33], [-1.61, 7.53, 18.33], [1.6, 4.32, 18.33], [-1.61, 10.25, 18.38], [-3.0, 8.85, 20.25], [-0.0, 2.96, 20.42], [2.96, 5.93, 20.42], [-5.89, 5.96, 20.59], [4.54, 4.57, 22.47], [-2.98, 8.87, 22.52], [-0.04, 5.88, 22.51], [1.35, 4.54, 22.52], [-1.38, 7.26, 22.55], [1.33, 1.36, 22.58], [5.78, 5.99, 24.48], [2.96, 5.72, 24.58], [0.23, 2.96, 24.71], [-2.98, 8.83, 24.84], [1.56, 1.62, 26.86], [5.68, 6.03, 26.75], [-2.86, 8.78, 27.01], [-1.59, 7.38, 26.67], [1.79, 4.35, 26.84], [-1.49, 10.09, 26.73], [-0.32, 5.6, 7.67], [-2.8, 5.89, 8.01], [-0.03, 9.06, 8.01], [-2.87, 3.05, 8.03], [1.6, 7.55, 9.83], [-5.91, 5.94, 9.9], [2.96, 8.89, 9.94], [4.31, 7.52, 9.95], [-4.31, 4.33, 9.95], [-1.6, 4.31, 10.09], [2.87, 8.8, 11.87], [0.0, 8.89, 12.07], [-2.96, 5.93, 12.07], [0.05, 5.97, 12.22], [-1.36, 4.57, 14.08], [2.96, 8.89, 14.14], [-5.93, 5.93, 14.14], [1.35, 10.49, 14.14], [4.56, 7.28, 14.14], [1.36, 7.28, 14.19], [-0.04, 5.89, 16.06], [-2.96, 5.93, 16.23], [-0.0, 8.89, 16.23], [-2.93, 3.0, 16.41], [1.6, 7.53, 18.27], [-5.93, 5.93, 18.33], [-2.96, 2.96, 18.33], [-1.61, 1.6, 18.33], [-4.32, 4.32, 18.33], [-1.61, 4.32, 18.38], [2.92, 8.85, 20.25], [-0.0, 8.89, 20.42], [-2.96, 5.93, 20.42], [0.04, 5.96, 20.59], [-1.38, 4.56, 22.29], [2.92, 8.88, 22.45], [5.89, 5.95, 22.52], [1.29, 10.49, 22.57], [4.52, 7.27, 22.45], [1.33, 7.25, 22.63], [-0.12, 5.71, 24.45], [-3.0, 6.13, 24.68], [-0.21, 8.92, 24.59], [-2.54, 3.37, 24.57], [1.66, 7.62, 26.04], [0.2, 6.0, 26.63], [-3.01, 3.11, 26.25], [4.1, 7.7, 26.83], [1.45, 10.16, 26.56], [-1.85, 4.38, 27.01], [4.57, 6.19, 52.81], [-2.54, 2.63, 52.47], [-2.54, 2.63, 50.65], [-2.54, 2.63, 48.83], [4.57, 6.18, 48.63], [-2.54, 2.63, 46.26], [4.57, 6.18, 46.04], [4.57, 6.18, 44.21], [4.57, 6.18, 42.38], [-2.54, 2.63, 42.16], [4.57, 6.18, 39.78], [-2.54, 2.63, 39.56], [-2.54, 2.63, 37.74], [-2.54, 2.63, 35.91], [4.57, 6.18, 35.69], [-2.54, 2.62, 33.34], [4.59, 6.17, 33.11], [-3.77, 4.97, 31.42], [-3.76, 4.95, 29.64], [-2.3, 2.58, 29.3], [-3.72, 5.0, 52.81], [1.02, 1.45, 52.47], [1.02, 1.45, 50.65], [1.02, 1.44, 48.83], [-3.73, 5.0, 48.63], [1.02, 1.44, 46.26], [-3.72, 5.0, 46.04], [-3.73, 5.0, 44.21], [-3.72, 5.0, 42.38], [1.02, 1.44, 42.16], [-3.72, 5.0, 39.78], [1.02, 1.44, 39.56], [1.02, 1.44, 37.74], [1.02, 1.44, 35.91], [-3.72, 5.0, 35.69], [1.01, 1.44, 33.31], [-3.74, 5.0, 33.24], [-0.13, 3.86, 31.44], [-0.11, 3.79, 29.67], [0.99, 1.47, 29.31], [-2.54, 8.56, 52.81], [2.2, 5.0, 52.47], [2.2, 5.0, 50.65], [2.2, 5.0, 48.83], [-2.55, 8.55, 48.63], [2.2, 5.0, 46.26], [-2.54, 8.56, 46.04], [-2.54, 8.55, 44.21], [-2.54, 8.55, 42.38], [2.2, 5.0, 42.16], [-2.54, 8.56, 39.78], [2.2, 5.0, 39.56], [2.2, 5.0, 37.74], [2.2, 5.0, 35.91], [-2.54, 8.55, 35.69], [2.2, 5.02, 33.28], [-2.55, 8.57, 32.62], [0.9, 7.34, 31.22], [0.8, 7.28, 29.4], [2.19, 5.18, 29.14], [1.02, 7.37, 52.81], [-0.17, 9.74, 52.47], [-0.17, 9.74, 50.65], [-0.17, 9.74, 48.83], [1.01, 7.37, 48.63], [-0.17, 9.74, 46.26], [1.02, 7.37, 46.04], [1.01, 7.37, 44.21], [1.02, 7.37, 42.38], [-0.17, 9.74, 42.16], [1.02, 7.37, 39.78], [-0.17, 9.74, 39.56], [-0.17, 9.74, 37.74], [-0.17, 9.74, 35.91], [1.01, 7.37, 35.69], [-0.16, 9.72, 33.28], [1.01, 7.36, 33.05], [4.66, 6.07, 31.29], [4.68, 6.09, 29.47], [0.06, 9.6, 28.8], [-0.17, 3.82, 52.81], [-1.35, 6.19, 52.47], [-1.35, 6.19, 50.65], [-1.36, 6.18, 48.83], [-0.17, 3.81, 48.63], [-1.35, 6.18, 46.26], [-0.17, 3.81, 46.04], [-0.17, 3.81, 44.21], [-0.17, 3.81, 42.38], [-1.36, 6.18, 42.16], [-0.17, 3.81, 39.78], [-1.35, 6.18, 39.56], [-1.36, 6.18, 37.74], [-1.35, 6.18, 35.91], [-0.17, 3.81, 35.69], [-1.37, 6.18, 33.28], [-0.16, 3.84, 33.25], [-2.49, 8.65, 30.83], [-2.68, 8.67, 28.9], [-1.61, 5.95, 29.0]], "largest_force_eV_per_A": 0.034}, "notes_on_the_results": {"warnings": ["Alone, the slab of Sr₂ZnN₂ has states deep in its gap, as a face that isn't fully reconstructed does. Its bare levels, the dipole and the work may therefore be far from a real surface's, and so may the line-up where the crystals hardly bond."]}, "run_times": ["structure search with the learned potential PET-MAD and D3 (200 atoms): 559 s on 16 vCPUs (AMD EPYC).", "r²SCAN+rVV10 potentials and edges of a bulk crystal in our DFT code, 2 runs (5 to 10 atoms): 4 to 16 s each on 16 vCPUs (AMD EPYC, Intel Xeon).", "HSE06 band edges of a bulk crystal in our DFT code, 2 runs (5 to 10 atoms): 6 to 11 s each on 16 vCPUs (AMD EPYC).", "r²SCAN+rVV10 relaxation of a slab in our DFT code, 5 runs (100 to 200 atoms): 67 to 922 s each on 16 vCPUs (AMD EPYC, Intel Xeon).", "r²SCAN+rVV10 single point of a slab in our DFT code, 2 runs (200 atoms): 1,163 to 1,972 s each on 60 vCPUs (AMD EPYC, Intel Xeon).", "r²SCAN+rVV10 single point of a slab in our DFT code, 2 runs (100 atoms): 191 to 229 s each on 16 vCPUs (Intel Xeon).", "r²SCAN+rVV10 single point of a slab in our DFT code (100 atoms): 1,235 s on 16 vCPUs (Intel Xeon)."]}